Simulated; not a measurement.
{"series": "Adsorption of AlMe3 on the hydroxylated (100) faces of Si and Ge, beyond DFT", "what_changes": "the share of Ge", "about": "These values are gathered from the members' own records, and the series may have further members that aren't given here. A pair of members is compared in the methods that have both. The methods disagree on it if two put it in opposite orders, each by more than any stated margin, and it's otherwise too close to tell if one is within that margin. Signs are counted likewise. A percentage is null where the mean size is within the margin. Agreement between methods doesn't show that they're right.", "quantities": [{"quantity": "adsorption energy, in eV", "methods_and_checks": ["Plane-wave PAW DFT, with one adsorbate in a periodic slab's cell. A learned potential proposed the poses, r²SCAN+rVV10 relaxed the best, and the other functionals took its lowest structure, which they relaxed again on metals and left as it was elsewhere, so another form may be lower in them. Each value is for the lowest structure found in which the adsorbate stays whole, counted from the clean slab and the free adsorbate, and is negative for binding. A member that reacted in every start, or in effect in its lowest structure, is missing. Reactions weren't searched for and no barrier was calculated, so a member with no remark on a lower product may be only metastable too. Members can also differ in their cell, as each one's coverage shows, and unlike surfaces in their slab's thickness and in how fully they're ended. The methods beyond DFT are single points on r²SCAN+rVV10's structures. The RPA takes the whole slab and PBEsol's orbitals, and rSE adds renormalised single excitations. A CCSD(T)-corrected value is RPA+rSE's on the slab, or failing that r²SCAN+rVV10's, plus CCSD(T)'s difference from it on a capped cluster."], "members": [{"member": "Si(100)-(2×1), with one OH and one H on each dimer, and every OH on the same side of the row", "note": "0.8 per nm²; Al bonded to the surface's O at 1.95 Å; counted from a metastable form of the clean slab; counted from the monomer, though its vapour can be largely dimers; the search also met a lower product of a reaction, at -1.91 eV in r²SCAN+rVV10; in r²SCAN+rVV10 its class is unchecked against measurements; in CCSD(T) its class is unchecked against measurements", "CCSD(T)-corrected": -1.25, "RPA+rSE": -1.28, "RPA": -1.09, "r²SCAN+rVV10": -1.3, "rev-vdW-DF2": -1.15, "RPBE-D3": -1.03, "HSE06-D3": -1.31, "ωB97M-V": -1.34}, {"member": "Si₀.₅Ge₀.₅(100), with OH on each dimer's Si and H on its Ge, on alternate sides of the row", "note": "0.8 per nm²; Al bonded to the surface's O at 1.97 Å; counted from the monomer, though its vapour can be largely dimers; the search also met a lower product of a reaction, at -1.72 eV in r²SCAN+rVV10; in r²SCAN+rVV10 its class is unchecked against measurements; in RPA+rSE its class is unchecked against measurements", "RPA+rSE": -1.39, "RPA": -1.21, "r²SCAN+rVV10": -1.42, "rev-vdW-DF2": -1.24, "RPBE-D3": -1.17, "HSE06-D3": -1.44, "ωB97M-V": -1.44}, {"member": "Ge(100)-(2×1), with one OH and one H on each dimer, and every OH on the same side of the row", "note": "0.8 per nm²; Al bonded to the surface's O at 1.92 Å; counted from the monomer, though its vapour can be largely dimers; the search also met a lower product of a reaction, at -2.70 eV in r²SCAN+rVV10; in r²SCAN+rVV10 its class is unchecked against measurements; in RPA+rSE its class is unchecked against measurements", "RPA+rSE": -1.51, "RPA": -1.33, "r²SCAN+rVV10": -1.53, "rev-vdW-DF2": -1.36, "RPBE-D3": -1.24, "HSE06-D3": -1.53, "ωB97M-V": -1.55}], "agreement": {"margin": 0.05, "all methods": {"on_each_member's_sign": {"agree": 3, "disagree": 0}, "on_each_pair's_order": {"agree": 3, "disagree": 0}}, "RPA against RPA+rSE": {"on_each_member's_sign": {"agree": 3, "disagree": 0}, "on_each_pair's_order": {"agree": 3, "disagree": 0}, "mean_difference": 0.183, "mean_absolute_difference_as_percent_of_the_mean_size": 13.2, "mean_absolute_difference_in_changes_between_members_as_percent_of_their_mean_size": 4.3}, "r²SCAN+rVV10 against RPA+rSE": {"on_each_member's_sign": {"agree": 3, "disagree": 0}, "on_each_pair's_order": {"agree": 3, "disagree": 0}, "mean_difference": -0.0233, "mean_absolute_difference_as_percent_of_the_mean_size": 1.7, "mean_absolute_difference_in_changes_between_members_as_percent_of_their_mean_size": 4.3}, "rev-vdW-DF2 against RPA+rSE": {"on_each_member's_sign": {"agree": 3, "disagree": 0}, "on_each_pair's_order": {"agree": 3, "disagree": 0}, "mean_difference": 0.143, "mean_absolute_difference_as_percent_of_the_mean_size": 10.3, "mean_absolute_difference_in_changes_between_members_as_percent_of_their_mean_size": 8.7}, "RPBE-D3 against RPA+rSE": {"on_each_member's_sign": {"agree": 3, "disagree": 0}, "on_each_pair's_order": {"agree": 3, "disagree": 0}, "mean_difference": 0.247, "mean_absolute_difference_as_percent_of_the_mean_size": 17.7, "mean_absolute_difference_in_changes_between_members_as_percent_of_their_mean_size": 21.7}, "HSE06-D3 against RPA+rSE": {"on_each_member's_sign": {"agree": 3, "disagree": 0}, "on_each_pair's_order": {"agree": 3, "disagree": 0}, "mean_difference": -0.0333, "mean_absolute_difference_as_percent_of_the_mean_size": 2.4, "mean_absolute_difference_in_changes_between_members_as_percent_of_their_mean_size": 13.0}, "ωB97M-V against RPA+rSE": {"on_each_member's_sign": {"agree": 3, "disagree": 0}, "on_each_pair's_order": {"agree": 3, "disagree": 0}, "mean_difference": -0.05, "mean_absolute_difference_as_percent_of_the_mean_size": 3.6, "mean_absolute_difference_in_changes_between_members_as_percent_of_their_mean_size": 8.7}}}]}